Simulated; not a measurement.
{"material": "I-42d CaGeN₂(100) on P2₁/m TiS₃(101)", "family": "junctions of semiconductors and insulators", "design": {"substrate": "TiS3", "film": "CaGeN2", "fit": 1}, "method": "One abrupt interface between two stoichiometric slabs in vacuum, at 0 K, with the film strained to the substrate. Indices are on the axes of each space group's standard setting. Each crystal was relaxed beforehand in r²SCAN+rVV10 in VASP. The learned potential PET-MAD ranked its faces and endings, and with D3 chose the arrangement, and but for magnetic metals and some other magnets set the film's thinning and inner displacements and each slab's far face, which DFT holds as they are. r²SCAN+rVV10 in our DFT code (PAW, 480 eV, dipole correction) relaxed up to 6 Å on each side of the interface, and the same atoms of each slab alone, for up to three pairs of endings. The values are those of the pair with the highest work of separation less the cost of its two cuts, which is the potential's less what the bare slabs gain in DFT. Band edges are those of the unstrained bulk crystals in HSE06, plus any spin–orbit shift from r²SCAN in VASP, lined up by the atoms' potentials in each slab's middle, and followed to the interface along any field there.", "check_against_measurements": {"summary": "The valence offsets were compared with published measurements on 103 pairs, whatever face was measured, and the conduction offsets on 40, many of them derived from measured gaps. They were 0.91 and 0.93 eV off (root mean square). Half of the valence offsets were within 0.38 eV, but 19 missed by over 1 eV, and the worst by 3.9 eV. Sorted afterwards, those with a face that is said to be made neutral by a partly filled plane, or with a warning of a field, did no better than predicting no change, and those with a gap of over 6 eV were about 1.2 eV off. The work and the dipole are unchecked. About a fifth of the library was added after this comparison: most of its magnets, ordered alloys and semimetals, every crystal of over 24 atoms, and those with Pr, Nd or a noble gas.", "properties": {"valence offset": {"bar": "missed, with a mean error in a change of 0.92 eV, against a bar of 0.35 and 1.76 for predicting no change", "least_change_taken_as_resolved": "0.95 eV"}, "conduction offset": {"bar": "missed, with a mean error in a change of 0.70 eV, against a bar of 0.35 and 1.42 for predicting no change", "least_change_taken_as_resolved": "0.95 eV"}}}, "warnings": ["Nothing tests how far the two crystals would react in time, or whether this interface could be grown. Other faces, endings or oxygen contents can give very different values."], "caution": "Some of these results are doubtful; see the notes after them.", "substrate": {"formula": "TiS3", "space_group": "P2_1/m", "lattice_lengths_A": [4.988, 3.403, 8.81], "face": "(101)", "cells_in_the_ending": 1, "outer_planes_before_relaxing": "S₂, TiS at 1.2 Å, TiS at 1.7 Å, S₂ at 2.8 Å", "on_the_relaxed_bare_face": "each element's outermost atom lies at a depth of 0.0 Å for S and 1.3 Å for Ti", "hse06_gap_eV": 1.09, "r2scan_rvv10_gap_without_spin_orbit_coupling_eV": 0.49, "spin_orbit_coupling_included": false, "bare_ionisation_energy_eV": 5.76, "bare_electron_affinity_eV": 4.68}, "film": {"formula": "CaGeN2", "space_group": "I-42d", "lattice_lengths_A": [5.435, 5.435, 7.067], "face": "(100)", "cells_in_the_ending": 1, "outer_planes_before_relaxing": "N, N at 0.4 Å, Ca₂Ge₂ at 1.4 Å, N at 2.3 Å (the cut goes through a plane of N₂, and leaves it partly filled, with N)", "on_the_relaxed_bare_face": "each element's outermost atom lies at a depth of 0.0 Å for N, 0.7 Å for Ca and 0.9 Å for Ge", "note": "The lattice lengths are the unstrained crystal's, and the bare levels the strained film's.", "hse06_gap_eV": 4.01, "r2scan_rvv10_gap_without_spin_orbit_coupling_eV": 3.28, "spin_orbit_coupling_included": true, "bare_ionisation_energy_eV": 6.66, "bare_electron_affinity_eV": 2.65}, "fit": "2 cells of CaGeN₂(100) on 2 of TiS₃(101), with [001] along [010], in 72.6 Å² and 208 atoms; the film is strained by −1.8% and −3.7% in the plane and +1.6% along its normal", "values": {"valence_offset_eV": -1.07, "conduction_offset_eV": 1.85, "work_of_separation_J_per_m2": 1.29, "shortest_distance_across_A": 1.69, "interface_dipole_eV": -0.17, "alignment": "straddling (type I), with the lower conduction edge in TiS₃ and the higher valence edge in TiS₃"}, "standard_errors": {}, "definitions": {"valence_offset_eV": "The film's valence edge less the substrate's.", "conduction_offset_eV": "The film's conduction edge less the substrate's.", "work_of_separation_J_per_m2": "The energy to part the interface into two relaxed slabs, with the film still strained.", "shortest_distance_across_A": "The shortest distance between an atom of the substrate and one of the film.", "interface_dipole_eV": "How far joining raises the film's levels against the substrate's, from where a common vacuum level puts them."}, "search": ["the learned potential PET-MAD, with D3's dispersion, relaxed 64 placings of 4 pairs of endings, and has a work of separation of 1.33 J/m² for this one", "TiS₃ ends, before relaxing and in one cell of its face, in S₂, TiS at 1.2 Å, TiS at 1.7 Å, S₂ at 2.8 Å", "CaGeN₂ ends, before relaxing and in one cell of its face, in N, N at 0.4 Å, Ca₂Ge₂ at 1.4 Å, N at 2.3 Å (the cut goes through a plane of N₂, and leaves it partly filled, with N)"], "other_endings": ["in the same DFT with CaGeN₂ ending in N, N at 0.4 Å, Ca₂Ge₂ at 1.8 Å, N at 2.7 Å (the cut goes through a plane of N₂, and leaves it partly filled, with N), which ranks 0.62 J/m² behind: valence offset −0.44 eV, conduction offset +2.48 eV, dipole −0.64 eV and work of separation 0.79 J/m², with a bare ionisation energy of 5.56 eV for CaGeN₂ and N–S nearest across (its joined cell's furthest atom, of S, moved 2.04 Å; less sure, for a field in a slab, next to no gap in the joined cell, states deep in a bare slab's gap, a rearranged joined cell, a rearranged bare slab and the start of a reaction or of mixing)", "in the same DFT with TiS₃ ending in S, TiS at 1.7 Å, S at 2.7 Å (the cut goes through a plane of S₂, and leaves it partly filled, with S), which ranks 0.91 J/m² behind: valence offset −0.20 eV, conduction offset +2.72 eV, dipole +0.80 eV and work of separation 0.44 J/m², with a bare ionisation energy of 5.66 eV for TiS₃ and N–S nearest across (its joined cell's furthest atom, of N, moved 1.27 Å; less sure, for a field in a slab, next to no gap in the joined cell and a rearranged joined cell)"], "bonding": "shortest distance across 1.69 Å (N–S, the film's atom first); contacts within 1.17 times their covalent radii and 0.7 Å of both atoms' shortest: N–S 4.1 per nm² at 1.69–1.77 Å, N–Ti 1.4 per nm² at 2.02 Å, Ge–S 1.4 per nm² at 2.31 Å, Ca–S 6.9 per nm² at 2.83–2.99 Å", "structure": {"cell_A": [[6.806, 0.0, 0.0], [0.0, 10.67, 0.0], [0.0, 0.0, 57.6]], "symbols": "S S Ti S S Ti S S S S Ti S S Ti S S S S Ti S S Ti S S S S Ti S S Ti S S S S Ti S S Ti S S S S Ti S S Ti S S S S Ti S S Ti S S S S Ti S S Ti S S S S Ti S S Ti S S S S Ti S S Ti S S S S Ti S S Ti S S S S Ti S S Ti S S N N Ca Ca Ge Ge N N N N Ca Ca Ge Ge N N N N Ca Ca Ge Ge N N N N Ca Ca Ge Ge N N N N Ca Ca Ge Ge N N N N Ca Ca Ge Ge N N N N Ca Ca Ge Ge N N N N Ca Ca Ge Ge N N N N Ca Ca Ge Ge N N N N Ca Ca Ge Ge N N N N Ca Ca Ge Ge N N N N Ca Ca Ge Ge N N N N Ca Ca Ge Ge N N N N Ca Ca Ge Ge N N", "substrate_atoms": 96, "positions_from_the_learned_potential_A": [[0.85, 8.02, 7.15], [2.56, 0.08, 7.35], [0.85, 1.34, 8.47], [2.56, 3.17, 8.17], [0.85, 6.79, 8.77], [2.55, 8.61, 8.85], [0.85, 10.01, 9.93], [2.56, 2.26, 10.02], [0.85, 5.13, 11.26], [2.55, 7.9, 11.44], [0.85, 9.36, 12.44], [2.55, 0.51, 12.48], [0.85, 3.92, 12.9], [2.55, 5.74, 12.95], [0.85, 7.19, 13.97], [2.55, 9.99, 14.13], [0.85, 2.25, 15.34], [2.55, 5.04, 15.5], [0.85, 6.5, 16.52], [2.55, 8.31, 16.57], [0.85, 1.06, 16.98], [2.55, 2.88, 17.03], [0.85, 4.33, 18.05], [2.55, 7.13, 18.22], [0.85, 10.05, 19.42], [2.55, 2.18, 19.59], [0.85, 3.63, 20.61], [2.55, 5.45, 20.65], [0.85, 8.87, 21.07], [2.55, 0.01, 21.12], [0.85, 1.46, 22.14], [2.55, 4.26, 22.3], [0.85, 7.19, 23.51], [2.55, 9.99, 23.67], [0.85, 0.77, 24.69], [2.55, 2.59, 24.74], [0.85, 6.0, 25.15], [2.55, 7.82, 25.2], [0.82, 9.24, 26.2], [2.54, 1.37, 26.39], [1.11, 4.25, 28.0], [2.63, 7.15, 27.78], [0.99, 8.6, 28.72], [2.45, 10.41, 28.35], [0.38, 2.92, 30.35], [2.43, 4.26, 30.09], [1.07, 6.49, 30.45], [2.64, 9.37, 30.54], [4.26, 8.02, 7.15], [5.96, 0.08, 7.35], [4.26, 1.34, 8.47], [5.96, 3.17, 8.17], [4.25, 6.79, 8.77], [5.96, 8.61, 8.85], [4.26, 10.01, 9.93], [5.96, 2.26, 10.02], [4.25, 5.13, 11.26], [5.96, 7.9, 11.44], [4.25, 9.36, 12.44], [5.96, 0.51, 12.48], [4.25, 3.92, 12.9], [5.96, 5.74, 12.95], [4.25, 7.19, 13.97], [5.96, 9.99, 14.13], [4.25, 2.25, 15.34], [5.96, 5.04, 15.5], [4.25, 6.5, 16.52], [5.96, 8.31, 16.57], [4.25, 1.06, 16.98], [5.96, 2.88, 17.03], [4.25, 4.33, 18.05], [5.96, 7.13, 18.22], [4.25, 10.05, 19.42], [5.96, 2.18, 19.59], [4.25, 3.63, 20.61], [5.96, 5.45, 20.65], [4.25, 8.87, 21.07], [5.96, 0.01, 21.12], [4.25, 1.46, 22.14], [5.96, 4.26, 22.3], [4.25, 7.19, 23.51], [5.96, 9.99, 23.67], [4.25, 0.77, 24.69], [5.96, 2.59, 24.74], [4.25, 6.0, 25.15], [5.96, 7.82, 25.2], [4.28, 9.29, 26.17], [5.96, 1.39, 26.38], [4.28, 4.08, 28.34], [5.91, 7.1, 27.84], [4.12, 8.79, 28.62], [5.93, 10.44, 28.97], [3.75, 2.42, 29.46], [6.3, 5.11, 29.2], [4.56, 5.63, 31.15], [6.07, 9.02, 30.45], [0.11, 2.9, 50.44], [2.72, 1.21, 50.45], [0.16, 10.39, 49.64], [4.86, 2.55, 49.72], [3.24, 0.04, 49.24], [1.57, 2.4, 49.57], [2.68, 3.75, 48.74], [4.61, 0.62, 48.22], [1.3, 1.42, 47.96], [6.09, 3.62, 47.7], [3.48, 2.26, 46.82], [1.7, 10.23, 46.65], [0.12, 2.27, 46.76], [5.23, 10.27, 46.75], [6.06, 0.94, 45.81], [0.83, 3.21, 45.3], [4.24, 4.05, 45.43], [2.63, 0.99, 44.94], [0.09, 10.32, 43.99], [5.18, 2.32, 43.99], [3.49, 10.33, 43.99], [1.78, 2.32, 43.99], [2.64, 3.66, 43.04], [4.34, 0.58, 42.61], [0.93, 1.4, 42.61], [6.04, 3.66, 42.18], [3.49, 2.32, 41.23], [1.78, 10.32, 41.23], [0.09, 2.32, 41.23], [5.18, 10.32, 41.23], [6.04, 0.99, 40.28], [0.94, 3.25, 39.85], [4.33, 4.07, 39.85], [2.63, 0.99, 39.41], [0.09, 10.32, 38.47], [5.18, 2.32, 38.46], [3.49, 10.33, 38.47], [1.78, 2.32, 38.46], [2.64, 3.66, 37.52], [4.32, 0.62, 37.09], [0.9, 1.39, 37.12], [5.99, 3.65, 36.66], [3.53, 2.36, 35.6], [1.86, 10.37, 35.63], [0.1, 2.33, 35.74], [5.2, 10.38, 35.73], [6.09, 1.0, 34.73], [1.18, 3.31, 34.59], [4.48, 4.03, 34.21], [2.49, 0.99, 33.54], [0.23, 10.62, 32.75], [4.58, 2.36, 32.21], [3.79, 10.39, 32.93], [1.59, 2.5, 33.04], [2.44, 3.84, 32.08], [0.08, 2.34, 31.96], [0.11, 8.23, 50.44], [2.72, 6.54, 50.45], [0.16, 5.05, 49.64], [4.86, 7.89, 49.72], [3.24, 5.38, 49.24], [1.57, 7.74, 49.57], [2.68, 9.09, 48.74], [4.61, 5.96, 48.22], [1.3, 6.75, 47.96], [6.09, 8.96, 47.7], [3.48, 7.6, 46.82], [1.7, 4.9, 46.65], [0.12, 7.6, 46.76], [5.23, 4.93, 46.75], [6.06, 6.27, 45.81], [0.83, 8.54, 45.3], [4.24, 9.38, 45.43], [2.63, 6.32, 44.94], [0.09, 4.99, 43.99], [5.18, 7.66, 43.99], [3.49, 4.99, 43.99], [1.78, 7.66, 43.99], [2.64, 8.99, 43.04], [4.34, 5.91, 42.61], [0.93, 6.73, 42.61], [6.04, 8.99, 42.18], [3.49, 7.66, 41.23], [1.78, 4.99, 41.23], [0.09, 7.66, 41.23], [5.18, 4.99, 41.23], [6.04, 6.32, 40.28], [0.94, 8.58, 39.85], [4.33, 9.4, 39.85], [2.63, 6.32, 39.41], [0.09, 4.99, 38.47], [5.18, 7.66, 38.46], [3.49, 4.99, 38.47], [1.78, 7.66, 38.46], [2.64, 8.99, 37.52], [4.31, 5.9, 37.06], [0.87, 6.77, 37.11], [5.98, 9.0, 36.67], [3.59, 7.71, 35.78], [1.84, 5.1, 35.8], [0.06, 7.71, 35.71], [5.22, 5.0, 35.69], [6.04, 6.35, 34.75], [0.86, 8.68, 34.32], [4.1, 9.51, 34.53], [2.77, 6.42, 33.94], [6.77, 4.82, 32.93], [5.15, 7.76, 32.91], [3.47, 5.01, 33.06], [1.77, 7.69, 33.09], [2.92, 8.81, 32.15], [0.52, 6.93, 31.98]], "relaxed_positions_A": [[0.85, 8.02, 7.15], [2.56, 0.08, 7.35], [0.85, 1.34, 8.47], [2.56, 3.17, 8.17], [0.85, 6.79, 8.77], [2.55, 8.61, 8.85], [0.85, 10.01, 9.93], [2.56, 2.26, 10.02], [0.85, 5.13, 11.26], [2.55, 7.9, 11.44], [0.85, 9.36, 12.44], [2.55, 0.51, 12.48], [0.85, 3.92, 12.9], [2.55, 5.74, 12.95], [0.85, 7.19, 13.97], [2.55, 9.99, 14.13], [0.85, 2.25, 15.34], [2.55, 5.04, 15.5], [0.85, 6.5, 16.52], [2.55, 8.31, 16.57], [0.85, 1.06, 16.98], [2.55, 2.88, 17.03], [0.85, 4.33, 18.05], [2.55, 7.13, 18.22], [0.85, 10.05, 19.42], [2.55, 2.18, 19.59], [0.85, 3.63, 20.61], [2.55, 5.45, 20.65], [0.85, 8.87, 21.07], [2.55, 0.01, 21.12], [0.85, 1.46, 22.14], [2.55, 4.26, 22.3], [0.85, 7.19, 23.51], [2.55, 9.99, 23.67], [0.85, 0.77, 24.69], [2.55, 2.59, 24.74], [0.85, 6.0, 25.15], [2.55, 7.82, 25.2], [0.82, 9.24, 26.2], [2.53, 1.39, 26.4], [1.1, 4.23, 28.02], [2.63, 7.16, 27.8], [0.96, 8.6, 28.74], [2.44, 10.42, 28.36], [0.39, 2.93, 30.36], [2.43, 4.23, 30.12], [1.09, 6.51, 30.45], [2.62, 9.4, 30.54], [4.26, 8.02, 7.15], [5.96, 0.08, 7.35], [4.26, 1.34, 8.47], [5.96, 3.17, 8.17], [4.25, 6.79, 8.77], [5.96, 8.61, 8.85], [4.26, 10.01, 9.93], [5.96, 2.26, 10.02], [4.25, 5.13, 11.26], [5.96, 7.9, 11.44], [4.25, 9.36, 12.44], [5.96, 0.51, 12.48], [4.25, 3.92, 12.9], [5.96, 5.74, 12.95], [4.25, 7.19, 13.97], [5.96, 9.99, 14.13], [4.25, 2.25, 15.34], [5.96, 5.04, 15.5], [4.25, 6.5, 16.52], [5.96, 8.31, 16.57], [4.25, 1.06, 16.98], [5.96, 2.88, 17.03], [4.25, 4.33, 18.05], [5.96, 7.13, 18.22], [4.25, 10.05, 19.42], [5.96, 2.18, 19.59], [4.25, 3.63, 20.61], [5.96, 5.45, 20.65], [4.25, 8.87, 21.07], [5.96, 0.01, 21.12], [4.25, 1.46, 22.14], [5.96, 4.26, 22.3], [4.25, 7.19, 23.51], [5.96, 9.99, 23.67], [4.25, 0.77, 24.69], [5.96, 2.59, 24.74], [4.25, 6.0, 25.15], [5.96, 7.82, 25.2], [4.28, 9.31, 26.16], [5.95, 1.39, 26.39], [4.25, 4.12, 28.32], [5.89, 7.1, 27.83], [4.1, 8.81, 28.62], [5.95, 10.42, 28.98], [3.81, 2.45, 29.45], [6.29, 5.14, 29.19], [4.59, 5.59, 31.16], [6.02, 9.0, 30.46], [0.12, 2.88, 50.46], [2.73, 1.19, 50.47], [0.17, 10.37, 49.66], [4.87, 2.53, 49.74], [3.25, 0.02, 49.26], [1.58, 2.38, 49.59], [2.69, 3.73, 48.76], [4.61, 0.6, 48.24], [1.3, 1.4, 47.98], [6.1, 3.6, 47.72], [3.49, 2.24, 46.84], [1.71, 10.21, 46.67], [0.13, 2.25, 46.78], [5.24, 10.25, 46.77], [6.07, 0.92, 45.82], [0.84, 3.19, 45.32], [4.25, 4.03, 45.45], [2.64, 0.97, 44.96], [0.1, 10.3, 44.01], [5.19, 2.3, 44.01], [3.5, 10.3, 44.01], [1.79, 2.3, 44.01], [2.64, 3.64, 43.06], [4.35, 0.56, 42.63], [0.94, 1.38, 42.63], [6.05, 3.63, 42.19], [3.5, 2.3, 41.25], [1.79, 10.3, 41.25], [0.1, 2.3, 41.25], [5.19, 10.3, 41.25], [6.05, 0.97, 40.3], [0.95, 3.22, 39.87], [4.34, 4.05, 39.87], [2.64, 0.97, 39.43], [0.1, 10.3, 38.49], [5.19, 2.3, 38.48], [3.5, 10.3, 38.48], [1.79, 2.3, 38.48], [2.64, 3.64, 37.54], [4.33, 0.61, 37.11], [0.93, 1.36, 37.12], [6.0, 3.63, 36.68], [3.52, 2.34, 35.63], [1.87, 10.33, 35.64], [0.1, 2.31, 35.75], [5.21, 10.37, 35.74], [6.08, 0.99, 34.74], [1.18, 3.31, 34.62], [4.49, 4.01, 34.24], [2.46, 0.97, 33.57], [0.24, 10.6, 32.77], [4.59, 2.35, 32.25], [3.79, 10.38, 32.94], [1.6, 2.49, 33.07], [2.44, 3.84, 32.1], [0.08, 2.36, 31.97], [0.12, 8.21, 50.46], [2.73, 6.52, 50.47], [0.17, 5.03, 49.66], [4.87, 7.87, 49.74], [3.25, 5.36, 49.26], [1.58, 7.72, 49.59], [2.69, 9.07, 48.76], [4.61, 5.94, 48.24], [1.3, 6.73, 47.98], [6.1, 8.94, 47.72], [3.49, 7.57, 46.84], [1.71, 4.88, 46.67], [0.13, 7.58, 46.78], [5.24, 4.91, 46.77], [6.07, 6.25, 45.82], [0.84, 8.52, 45.32], [4.25, 9.36, 45.45], [2.64, 6.3, 44.96], [0.1, 4.97, 44.01], [5.19, 7.64, 44.01], [3.5, 4.97, 44.01], [1.79, 7.64, 44.01], [2.64, 8.97, 43.06], [4.35, 5.89, 42.63], [0.94, 6.71, 42.63], [6.05, 8.97, 42.19], [3.5, 7.64, 41.25], [1.79, 4.97, 41.25], [0.1, 7.64, 41.25], [5.19, 4.97, 41.25], [6.05, 6.3, 40.3], [0.95, 8.56, 39.87], [4.34, 9.38, 39.87], [2.64, 6.3, 39.43], [0.1, 4.97, 38.49], [5.19, 7.64, 38.48], [3.5, 4.97, 38.48], [1.79, 7.64, 38.48], [2.64, 8.97, 37.54], [4.33, 5.88, 37.08], [0.88, 6.75, 37.12], [5.99, 8.98, 36.68], [3.62, 7.69, 35.81], [1.85, 5.08, 35.83], [0.07, 7.69, 35.73], [5.22, 4.97, 35.72], [6.04, 6.33, 34.77], [0.84, 8.66, 34.32], [4.11, 9.48, 34.54], [2.78, 6.4, 33.97], [6.78, 4.81, 32.97], [5.16, 7.72, 32.94], [3.48, 4.99, 33.1], [1.78, 7.68, 33.09], [2.96, 8.77, 32.16], [0.53, 6.9, 31.99]], "largest_force_eV_per_A": 0.076}, "notes_on_the_results": {"warnings": ["CaGeN₂'s bare levels, and so the dipole, are those of its partly filled plane, and may be far from a real surface's. So may the line-up, where the crystals hardly bond.", "The joined cell has rearranged, moving an atom of S in TiS₃ by 1.2 Å and an atom of N in CaGeN₂ by 1.4 Å, and another search could end elsewhere.", "The crystals have begun to react or mix, and the values include that. These atoms have lost at least half of their shortest bonds to their own crystal, and are bonded to the other: 1 S of TiS₃ (from S to N)."]}, "run_times": ["structure search with the learned potential PET-MAD and D3 (208 atoms): 553 s on 16 vCPUs (Intel Xeon).", "r²SCAN+rVV10 potentials and edges of a bulk crystal in our DFT code, 2 runs (8 atoms): 4 to 5 s each on 16 vCPUs (AMD EPYC).", "HSE06 band edges of a bulk crystal in our DFT code, 2 runs (8 atoms): 6 to 9 s each on 16 vCPUs (AMD EPYC, Intel Xeon).", "r²SCAN+rVV10 relaxation of a slab in our DFT code, 7 runs (96 to 208 atoms): 176 to 2,747 s each on 16 vCPUs (Intel Xeon).", "r²SCAN+rVV10 single point of a slab in our DFT code, 7 runs (96 to 208 atoms): 37 to 686 s each on 16 vCPUs (AMD EPYC, Intel Xeon)."]}